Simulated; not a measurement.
{"series": "Selective deposition: RuO₄ [ruthenium tetroxide] on a layer of PhSH [benzenethiol] on each surface", "what_changes": "the surface", "about": "These values are gathered from the members' own records, and the series may have further members that aren't given here. A pair of members is compared in the methods that have both. The methods disagree on it if two put it in opposite orders, each by more than any stated margin, and it's otherwise too close to tell if one is within that margin. Signs are counted likewise. A percentage is null where the mean size is within the margin. Agreement between methods doesn't show that they're right.", "quantities": [{"quantity": "the whole precursor's adsorption energy on the full layer, in eV", "methods_and_checks": ["Plane-wave PAW DFT on slabs in the DFT code. Learned potentials proposed the structures, r²SCAN+rVV10 converged them, and any other method is a single point on those. Energies have no zero-point terms. Each member has the fastest of its searched reactions, by transition-state theory at 250 °C and 10 Pa, so the sort can change along the series. A product can fall back until its by-product leaves, or until a further step uses it up, which is assumed to take a second. An H atom that splits off an arriving molecule on a metal is assumed not to return. The layer is one packing in a small periodic cell, on an ideal slab, and a missing molecule repeats in every cell. A real layer has a range of gaps, and boundaries and dirt, and can spread aside to make room. A co-reactant can also change it, as by hydrolysing a silane's remaining ligands. So these numbers don't say whether a real film grows. No barrier in a layer has been checked against a measurement. Forty cases on layers were searched again, from another seed and with twice the effort. In r²SCAN+rVV10, 76 bound states moved by 0.06 eV on average (5% of the binding), and three were lower by 0.2 to 0.9 eV. 126 reactions' tops moved by 0.15 eV (13% of their mean distance from the gas's level): 12 were lower by 0.2 to 1.3 eV, and 14 higher by 0.2 to 1.0. So the fastest rate at 250 °C moved over a hundredfold on 17 of 75 faces. Both searches share their potentials and their rules for sites, and can miss the same path. These are calculated steps on ideal slabs, and no forecast of whether or where a film grows, even where the methods agree. A rule that we built on such steps called 22 of 50 published cases of selective deposition rightly (44%), where always saying “no selectivity” gets 25."], "members": [{"member": "bare Cu(111)", "note": "It's held by a transfer of charge, with no bond, and so this depends on its coverage.", "r²SCAN+rVV10": -0.93, "rev-vdW-DF2": -0.81, "optB88-vdW": -0.94}, {"member": "bare Ru(0001)", "r²SCAN+rVV10": -2.07, "rev-vdW-DF2": -1.69, "optB88-vdW": -1.99}, {"member": "bare TiN(100)", "note": "No sound bound state of the whole precursor was found."}]}, {"quantity": "the energy of the fastest reaction's top on the full layer, from the reactants, in eV", "methods_and_checks": ["Plane-wave PAW DFT on slabs in the DFT code. Learned potentials proposed the structures, r²SCAN+rVV10 converged them, and any other method is a single point on those. Energies have no zero-point terms. Each member has the fastest of its searched reactions, by transition-state theory at 250 °C and 10 Pa, so the sort can change along the series. A product can fall back until its by-product leaves, or until a further step uses it up, which is assumed to take a second. An H atom that splits off an arriving molecule on a metal is assumed not to return. The layer is one packing in a small periodic cell, on an ideal slab, and a missing molecule repeats in every cell. A real layer has a range of gaps, and boundaries and dirt, and can spread aside to make room. A co-reactant can also change it, as by hydrolysing a silane's remaining ligands. So these numbers don't say whether a real film grows. No barrier in a layer has been checked against a measurement. Forty cases on layers were searched again, from another seed and with twice the effort. In r²SCAN+rVV10, 76 bound states moved by 0.06 eV on average (5% of the binding), and three were lower by 0.2 to 0.9 eV. 126 reactions' tops moved by 0.15 eV (13% of their mean distance from the gas's level): 12 were lower by 0.2 to 1.3 eV, and 14 higher by 0.2 to 1.0. So the fastest rate at 250 °C moved over a hundredfold on 17 of 75 faces. Both searches share their potentials and their rules for sites, and can miss the same path. These are calculated steps on ideal slabs, and no forecast of whether or where a film grows, even where the methods agree. A rule that we built on such steps called 22 of 50 published cases of selective deposition rightly (44%), where always saying “no selectivity” gets 25."], "members": [{"member": "bare Cu(111)", "note": "[C₆H₄S]H* + RuO₄ → [C₆H₄S]ORuO₂(OH)*, where the inhibitor's group is in square brackets.", "r²SCAN+rVV10": 0.08, "rev-vdW-DF2": 0.1, "optB88-vdW": 0.0}, {"member": "bare Ru(0001)", "note": "RuO₄ → RuO₃* + O*. Somewhere on its path inhibitors have moved across the face, with no barrier calculated for that.", "r²SCAN+rVV10": -3.92, "rev-vdW-DF2": -3.24, "optB88-vdW": -3.43}, {"member": "bare TiN(100)", "note": "No further reaction was searched, since in the learned potential the precursor reacts freely with the face itself. The products of scission of its Ru–O bond didn't keep their bonds as DFT relaxed them."}]}, {"quantity": "the whole precursor's adsorption energy on the layer with one molecule missing, in eV", "methods_and_checks": ["Plane-wave PAW DFT on slabs in the DFT code. Learned potentials proposed the structures, r²SCAN+rVV10 converged them, and any other method is a single point on those. Energies have no zero-point terms. Each member has the fastest of its searched reactions, by transition-state theory at 250 °C and 10 Pa, so the sort can change along the series. A product can fall back until its by-product leaves, or until a further step uses it up, which is assumed to take a second. An H atom that splits off an arriving molecule on a metal is assumed not to return. The layer is one packing in a small periodic cell, on an ideal slab, and a missing molecule repeats in every cell. A real layer has a range of gaps, and boundaries and dirt, and can spread aside to make room. A co-reactant can also change it, as by hydrolysing a silane's remaining ligands. So these numbers don't say whether a real film grows. No barrier in a layer has been checked against a measurement. Forty cases on layers were searched again, from another seed and with twice the effort. In r²SCAN+rVV10, 76 bound states moved by 0.06 eV on average (5% of the binding), and three were lower by 0.2 to 0.9 eV. 126 reactions' tops moved by 0.15 eV (13% of their mean distance from the gas's level): 12 were lower by 0.2 to 1.3 eV, and 14 higher by 0.2 to 1.0. So the fastest rate at 250 °C moved over a hundredfold on 17 of 75 faces. Both searches share their potentials and their rules for sites, and can miss the same path. These are calculated steps on ideal slabs, and no forecast of whether or where a film grows, even where the methods agree. A rule that we built on such steps called 22 of 50 published cases of selective deposition rightly (44%), where always saying “no selectivity” gets 25."], "members": [{"member": "bare Cu(111)", "note": "It binds more strongly beyond a barrier to its entry. It's held by a transfer of charge, with no bond, and so this depends on its coverage.", "r²SCAN+rVV10": -0.9, "rev-vdW-DF2": -0.7, "optB88-vdW": -0.84}, {"member": "bare Ru(0001)", "r²SCAN+rVV10": -4.61, "rev-vdW-DF2": -4.04, "optB88-vdW": -4.15}, {"member": "bare TiN(100)", "note": "No sound bound state of the whole precursor was found, but a pose reacted as DFT relaxed it."}]}, {"quantity": "the energy of the fastest reaction's top on the layer with one molecule missing, from the reactants, in eV", "methods_and_checks": ["Plane-wave PAW DFT on slabs in the DFT code. Learned potentials proposed the structures, r²SCAN+rVV10 converged them, and any other method is a single point on those. Energies have no zero-point terms. Each member has the fastest of its searched reactions, by transition-state theory at 250 °C and 10 Pa, so the sort can change along the series. A product can fall back until its by-product leaves, or until a further step uses it up, which is assumed to take a second. An H atom that splits off an arriving molecule on a metal is assumed not to return. The layer is one packing in a small periodic cell, on an ideal slab, and a missing molecule repeats in every cell. A real layer has a range of gaps, and boundaries and dirt, and can spread aside to make room. A co-reactant can also change it, as by hydrolysing a silane's remaining ligands. So these numbers don't say whether a real film grows. No barrier in a layer has been checked against a measurement. Forty cases on layers were searched again, from another seed and with twice the effort. In r²SCAN+rVV10, 76 bound states moved by 0.06 eV on average (5% of the binding), and three were lower by 0.2 to 0.9 eV. 126 reactions' tops moved by 0.15 eV (13% of their mean distance from the gas's level): 12 were lower by 0.2 to 1.3 eV, and 14 higher by 0.2 to 1.0. So the fastest rate at 250 °C moved over a hundredfold on 17 of 75 faces. Both searches share their potentials and their rules for sites, and can miss the same path. These are calculated steps on ideal slabs, and no forecast of whether or where a film grows, even where the methods agree. A rule that we built on such steps called 22 of 50 published cases of selective deposition rightly (44%), where always saying “no selectivity” gets 25."], "members": [{"member": "bare Cu(111)", "note": "RuO₄ → RuO₄*, between the inhibitors. Its top is a constrained structure, and no saddle. Somewhere on its path inhibitors have moved across the face, with no barrier calculated for that.", "r²SCAN+rVV10": -0.26, "rev-vdW-DF2": 0.23, "optB88-vdW": 0.03}, {"member": "bare Ru(0001)", "note": "RuO₄ → its products* (Ru–O parted). It's taken to have no barrier, which DFT didn't test."}, {"member": "bare TiN(100)", "note": "RuO₄ → RuO₃* + O*. No top was located. Somewhere on its path inhibitors have moved across the face, with no barrier calculated for that. Somewhere on its path other bonds changed too, or an inhibitor was pushed up."}]}]}